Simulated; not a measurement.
{"formula": "Mn4SiSb2", "space_group": "I4/mcm", "property": "Bader charges", "method": {"name": "r²SCAN, with Bader's analysis of the density", "program": "our DFT code", "known_error": "In our tests on over 100 crystals, our DFT code's and VASP's mean charges of an element differed by 0.01 e in the median, and by about 0.3 e at most, in perchlorates, where our DFT code's match a calculation with all the electrons."}, "notes": ["A Bader charge is not an oxidation state: in a salt it's usually smaller, and in an alloy it also counts how the atoms share the space.", "Our own script averages the atoms' charges, and gives any maximum of the density on a bond between two like atoms of a non-metal or metalloid to those atoms.", "Electrons between the atoms, as in an electride, count as an atom's unless the density has a maximum there.", "The values leave out spin–orbit coupling.", "The remaining notes are on the crystal's structure and ground state.", "r²SCAN can give a metal moments that are too large, or that the real one lacks, and can choose the wrong order.", "r²SCAN's large moments on Mn made several metals' volumes over 5% too large in our tests."], "caution": "The crystal's structure or ground state is in some doubt; see the notes after the results.", "values": {"mean_charges_e": {"Mn": 0.55, "Si": -0.83, "Sb": -0.69}, "mean_basin_volumes_Å3": {"Mn": 12.7, "Si": 15.8, "Sb": 28.2}}, "structure": {"cell": {"a": 10.088, "c": 4.839}, "sites": [["Mn", "16k", 0.0829, 0.2052, 0], ["Si", "4a", 0, 0, 0.25], ["Sb", "8h", 0.1491, 0.6491, 0]], "relaxed_in": "r²SCAN", "starting_structure": "a guess, made by putting other elements into another crystal's structure, and relaxing or resizing it with learned potentials"}, "ground_state": {"method": "r²SCAN", "program": "our DFT code", "energy_above_hull_meV_per_atom": 105, "magnetic_order": "antiferromagnetic"}, "notes_on_the_results": {"notes": ["The remaining notes are on the crystal's structure and ground state.", "Against the structure on which the magnetic orders were first compared, the lowest one's relaxation strains the crystal by up to 2.4% and shifts atoms by up to 0.07 Å."]}, "run_times": {"this_property": ["Our DFT code, r²SCAN single point with Bader charges (28 atoms, 180 k-points, spin-polarised): 3.0 min on 16 vCPUs (Intel Xeon)."]}}